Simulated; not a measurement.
{"material": "Pnma NiSi(001) on Immm K₂PtS₂(011)", "family": "metals on semiconductors and insulators", "design": {"substrate": "K2PtS2", "film": "NiSi", "fit": 1}, "method": "One abrupt interface between two stoichiometric slabs in vacuum, at 0 K, with the film strained to the substrate. Indices are on the axes of each space group's standard setting. Each crystal was relaxed beforehand in r²SCAN+rVV10 in VASP. The learned potential PET-MAD ranked its faces and endings, and with D3 chose the arrangement, and but for magnetic metals and some other magnets set the film's thinning and inner displacements and each slab's far face, which DFT holds as they are. r²SCAN+rVV10 in our DFT code (PAW, 480 eV, dipole correction) relaxed up to 6 Å on each side of the interface, and the same atoms of each slab alone, for up to three pairs of endings. The values are those of the pair with the highest work of separation less the cost of its two cuts, which is the potential's less what the bare slabs gain in DFT. Band edges are those of the unstrained bulk crystals in HSE06, plus any spin–orbit shift from r²SCAN in VASP, lined up by the atoms' potentials in each slab's middle, and followed to the interface along any field there.", "check_against_measurements": {"summary": "The barriers were compared with published measurements on 249 pairs, whatever face was measured and with a pair's two barriers related by its measured gap, and were 0.45 eV off for electrons and 0.53 for holes (root mean square), with the largest misses on wide gaps. Their differences between two substrates under one metal beat predicting none, though for electrons only narrowly without the gaps of over 5 eV, but those between two metals on one substrate didn't: they were 0.44 eV off against 0.38, though 70% of those measured at 0.2 eV or more had the right sign. The works were compared with those of 62 pairs, mostly from liquid drops on ceramics or glass and then raised by 28% (the median by which the solid metals' calculated surface energies exceed their liquids' measured surface tensions), and were 0.76 J/m² too high on average, most of all on nitrides, SiC and diamond, and their differences were worse than predicting none (1.04 against 0.54 J/m²). The dipole is unchecked. Where two metals' barriers were calculated to differ by 0.65 eV or more, the measured difference was typically a third of that, so a ranking of metals is the calculation's, and may not hold in real contacts. The 25 electron barriers that were calculated at 0.6 eV or less, with 1.5 eV or more for holes, were 0.5 eV too low on average. About a fifth of the library was added after this comparison: most of its magnets, ordered alloys and semimetals, every crystal of over 24 atoms, and those with Pr, Nd or a noble gas. Eleven electron barriers with those metals, seven of them Cr's, were then 0.77 eV off, or 0.43 without Cr on BN, which was 2.2 eV too low. Three more were stopped unfinished.", "properties": {"electron barrier": {"bar": "missed, with an error in a change of substrate of 0.63 eV, against a bar of 0.40 and 1.31 for predicting no change", "least_change_taken_as_resolved": "0.65 eV"}, "hole barrier": {"bar": "missed, with an error in a change of substrate of 0.80 eV, against a bar of 0.40 and 1.71 for predicting no change", "least_change_taken_as_resolved": "0.8 eV"}}, "failed": {"a barrier's change between two metals on one substrate": "an error of 0.44 eV, against a bar of 0.40 and 0.38 for predicting no change", "work of separation": "an error in a change of 1.04 J/m², against a bar of 0.45 and 0.54 for predicting no change"}}, "known_limit": "Against measurements of liquid metals on crystals with a gap, this method's works of separation did worse than predicting no change. They are those of ideal, clean faces, and can be many times the measured ones, above all on diamond, SiC and nitrides. Our DFT code often warns that a k-mesh, which is shifted off Γ, lacks the crystal's symmetry. For 107 bulk crystals with that warning, the HSE06 gaps were within 0.1 eV of VASP's. Its effect on the slabs is untested.", "warnings": ["Nothing tests how far the two crystals would react in time, or whether this interface could be grown. Other faces, endings or oxygen contents can give very different values."], "substrate": {"formula": "K2PtS2", "space_group": "Immm", "lattice_lengths_A": [3.61, 7.057, 9.307], "face": "(011)", "cells_in_the_ending": 1, "outer_planes_before_relaxing": "K, S at 0.5 Å, Pt at 1.7 Å, S at 3.0 Å", "on_the_relaxed_bare_face": "each element's outermost atom lies at a depth of 0.0 Å for K, 0.3 Å for S and 1.6 Å for Pt", "hse06_gap_eV": 2.4, "r2scan_rvv10_gap_without_spin_orbit_coupling_eV": 1.49, "spin_orbit_coupling_included": true, "bare_ionisation_energy_eV": 3.67, "bare_electron_affinity_eV": 1.26}, "film": {"formula": "NiSi", "space_group": "Pnma", "lattice_lengths_A": [5.109, 3.329, 5.567], "face": "(001)", "cells_in_the_ending": 1, "outer_planes_before_relaxing": "Si, Ni at 0.6 Å, Ni at 1.3 Å, Si at 1.9 Å", "on_the_relaxed_bare_face": "each element's outermost atom lies at a depth of 0.0 Å for Si and 0.8 Å for Ni", "note": "The lattice lengths are the unstrained crystal's, and the bare levels the strained film's.", "bare_work_function_eV": 4.73}, "fit": "5 cells of NiSi(001) on 4 of K₂PtS₂(011), with [1-10] along [11-1], in 84.3 Å² and 180 atoms; the film is strained by +3.8% and −4.5% in the plane and +1.1% along its normal", "values": {"electron_barrier_eV": 0.68, "hole_barrier_eV": 1.72, "work_of_separation_J_per_m2": 0.74, "shortest_distance_across_A": 2.28, "interface_dipole_eV": 2.79}, "standard_errors": {}, "definitions": {"electron_barrier_eV": "The substrate's conduction edge less the Fermi level.", "hole_barrier_eV": "The Fermi level less the substrate's valence edge.", "work_of_separation_J_per_m2": "The energy to part the interface into two relaxed slabs, with the film still strained.", "shortest_distance_across_A": "The shortest distance between an atom of the substrate and one of the film.", "interface_dipole_eV": "How far joining raises the film's levels against the substrate's, from where a common vacuum level puts them."}, "search": ["the learned potential PET-MAD, with D3's dispersion, relaxed 32 placings, and has a work of separation of 1.03 J/m² for this one", "K₂PtS₂ ends, before relaxing and in one cell of its face, in K, S at 0.5 Å, Pt at 1.7 Å, S at 3.0 Å", "NiSi ends, before relaxing and in one cell of its face, in Si, Ni at 0.6 Å, Ni at 1.3 Å, Si at 1.9 Å"], "other_endings": [], "bonding": "shortest distance across 2.28 Å (Si–S, the film's atom first); contacts within 1.17 times their covalent radii and 0.7 Å of both atoms' shortest: Si–S 3.6 per nm² at 2.28–2.33 Å, Ni–S 1.2 per nm² at 2.54 Å, Ni–K 9.5 per nm² at 3.06–3.83 Å, Si–K 3.6 per nm² at 3.14–3.41 Å", "structure": {"cell_A": [[1.805, 5.84, 0.0], [-12.635, 5.84, 0.0], [0.0, 0.0, 48.0]], "symbols": "K S Pt S K K S Pt S K K S Pt S K K S Pt S K K S Pt S K K S Pt S K K S Pt S K K S Pt S K K S Pt S K K S Pt S K K S Pt S K K S Pt S K K S Pt S K K S Pt S K K S Pt S K K S Pt S K Si Ni Ni Si Si Ni Ni Si Si Ni Ni Si Si Ni Ni Si Si Ni Ni Si Si Ni Ni Si Si Ni Ni Si Si Ni Ni Si Si Ni Ni Si Si Ni Ni Si Si Ni Ni Si Si Ni Ni Si Si Ni Ni Si Si Ni Ni Si Si Ni Ni Si Si Ni Ni Si Si Ni Ni Si Si Ni Ni Si Si Ni Ni Si Si Ni Ni Si Si Ni Ni Si Si Ni Ni Si Si Ni Ni Si Si Ni Ni Si Si Ni Ni Si", "substrate_atoms": 80, "positions_from_the_learned_potential_A": [[-9.03, 7.13, 6.51], [-7.22, 9.7, 6.87], [-9.03, 10.58, 8.12], [-9.03, 5.67, 9.34], [-7.22, 8.32, 9.87], [-10.83, 5.43, 11.99], [-9.03, 8.06, 12.5], [-7.22, 8.99, 13.72], [-9.03, 9.92, 14.95], [-9.03, 6.71, 15.45], [-7.22, 9.7, 17.62], [-7.22, 6.49, 18.12], [-9.03, 7.42, 19.35], [-7.22, 8.34, 20.57], [-10.83, 5.14, 21.08], [-8.99, 8.0, 23.14], [-9.03, 4.83, 23.72], [-7.25, 5.74, 24.99], [-9.04, 6.45, 26.36], [-7.29, 9.24, 26.7], [-5.42, 7.13, 6.51], [-5.42, 3.86, 6.87], [-7.23, 4.74, 8.12], [-5.42, 5.67, 9.34], [-3.61, 8.32, 9.87], [-7.22, 5.43, 11.99], [-5.42, 8.06, 12.5], [-5.42, 3.15, 13.72], [-7.22, 4.08, 14.95], [-5.42, 6.71, 15.45], [-5.42, 3.86, 17.62], [-3.61, 6.49, 18.12], [-5.42, 7.42, 19.35], [-5.42, 2.5, 20.57], [-7.22, 5.14, 21.08], [-5.42, 8.09, 23.15], [-5.35, 4.99, 23.74], [-3.62, 5.81, 25.16], [-5.55, 6.68, 26.29], [-5.49, 3.29, 26.31], [-0.0, 1.29, 6.51], [-10.83, 9.7, 6.87], [-0.01, 4.74, 8.12], [-10.83, 11.51, 9.34], [-10.83, 8.32, 9.87], [-0.0, 5.43, 11.99], [-0.0, 2.22, 12.5], [-10.83, 8.99, 13.72], [-0.0, 4.08, 14.95], [-0.0, 0.87, 15.45], [-10.83, 9.7, 17.62], [-10.83, 6.49, 18.12], [-0.0, 1.58, 19.35], [-10.83, 8.34, 20.57], [-0.0, 5.14, 21.08], [-0.03, 2.18, 23.12], [-10.84, 10.68, 23.68], [-10.83, 5.59, 25.05], [0.02, 0.48, 26.38], [-10.87, 8.86, 26.17], [-1.81, 7.13, 6.51], [-1.81, 3.86, 6.87], [-3.62, 4.74, 8.12], [-1.81, 5.67, 9.34], [-1.81, 2.48, 9.87], [-3.61, 5.43, 11.99], [-3.61, 2.22, 12.5], [-1.81, 3.15, 13.72], [-3.61, 4.08, 14.95], [-1.81, 6.71, 15.45], [-1.81, 3.86, 17.62], [-0.0, 6.49, 18.12], [-1.81, 7.42, 19.35], [-1.81, 2.5, 20.57], [-3.61, 5.14, 21.08], [-3.6, 2.27, 23.16], [-1.87, 4.96, 23.8], [0.02, 5.72, 25.0], [-1.67, 6.78, 26.23], [-1.64, 3.53, 26.72], [-11.08, 6.86, 41.49], [-0.68, 1.16, 40.96], [-0.9, 5.22, 40.28], [1.41, 5.13, 39.73], [-0.03, 1.74, 38.82], [-10.33, 7.5, 38.19], [-12.33, 5.74, 37.52], [-0.22, 5.81, 36.87], [-11.04, 6.88, 36.03], [-0.74, 1.11, 35.4], [-0.92, 5.2, 34.7], [1.42, 5.13, 34.07], [-0.0, 1.71, 33.25], [-10.29, 7.45, 32.52], [-12.31, 5.82, 31.85], [-0.21, 5.78, 31.31], [-11.22, 6.89, 30.08], [-0.96, 1.23, 29.73], [-0.6, 5.01, 29.2], [1.54, 5.36, 28.44], [-8.92, 4.53, 41.49], [-9.34, 10.51, 40.96], [-11.37, 8.72, 40.28], [-9.05, 8.64, 39.73], [-10.5, 5.24, 38.82], [-8.16, 5.17, 38.19], [-8.36, 9.24, 37.52], [-10.69, 9.32, 36.87], [-8.87, 4.55, 36.03], [-9.4, 10.46, 35.4], [-11.39, 8.7, 34.7], [-9.05, 8.63, 34.07], [-10.54, 5.21, 33.19], [-8.26, 5.21, 32.57], [-8.3, 9.18, 31.83], [-10.6, 9.38, 31.32], [-8.81, 4.49, 30.31], [-9.3, 10.46, 29.72], [-11.4, 9.04, 29.16], [-9.32, 8.29, 29.12], [-4.94, 8.03, 41.49], [-7.18, 8.17, 40.96], [-9.21, 6.39, 40.28], [-6.89, 6.3, 39.73], [-6.52, 8.75, 38.82], [-6.0, 2.83, 38.19], [-6.19, 6.91, 37.52], [-8.53, 6.98, 36.87], [-4.9, 8.05, 36.03], [-7.24, 8.12, 35.4], [-9.22, 6.37, 34.7], [-6.89, 6.3, 34.07], [-6.56, 8.8, 33.27], [-6.01, 2.84, 32.64], [-6.27, 7.03, 31.97], [-8.54, 6.91, 31.12], [-4.99, 8.28, 30.52], [-7.13, 8.02, 29.73], [-8.75, 6.17, 28.73], [-6.47, 6.28, 28.33], [-2.78, 5.69, 41.49], [-5.01, 5.84, 40.96], [-7.04, 4.05, 40.28], [-4.72, 3.96, 39.73], [-4.36, 6.41, 38.82], [-2.03, 6.34, 38.19], [-4.03, 4.57, 37.52], [-6.36, 4.65, 36.87], [-2.73, 5.71, 36.03], [-5.07, 5.78, 35.4], [-7.06, 4.03, 34.7], [-4.72, 3.96, 34.07], [-4.39, 6.4, 33.19], [-2.05, 6.28, 32.56], [-3.94, 4.57, 31.83], [-6.32, 4.77, 31.41], [-2.67, 5.61, 30.14], [-5.05, 6.08, 30.03], [-6.86, 4.23, 29.17], [-4.6, 4.11, 29.25], [-0.61, 3.36, 41.49], [-2.84, 3.5, 40.96], [-3.07, 7.56, 40.28], [-2.56, 1.63, 39.73], [-2.19, 4.07, 38.82], [0.14, 4.0, 38.19], [-1.86, 2.24, 37.52], [-4.19, 2.31, 36.87], [-0.57, 3.38, 36.03], [-2.91, 3.45, 35.4], [-3.09, 7.54, 34.7], [-2.55, 1.63, 34.07], [-2.19, 4.04, 33.23], [0.15, 3.96, 32.63], [-1.84, 2.16, 31.97], [-4.15, 2.3, 31.35], [-0.52, 3.28, 30.54], [-2.71, 3.16, 29.75], [-3.2, 7.72, 29.28], [-1.21, 7.01, 28.51]], "relaxed_positions_A": [[-9.03, 7.13, 6.51], [-7.22, 9.7, 6.87], [-9.03, 10.58, 8.12], [-9.03, 5.67, 9.34], [-7.22, 8.32, 9.87], [-10.83, 5.43, 11.99], [-9.03, 8.06, 12.5], [-7.22, 8.99, 13.72], [-9.03, 9.92, 14.95], [-9.03, 6.71, 15.45], [-7.22, 9.7, 17.62], [-7.22, 6.49, 18.12], [-9.03, 7.42, 19.35], [-7.22, 8.34, 20.57], [-10.83, 5.14, 21.08], [-9.0, 8.01, 23.23], [-9.05, 4.85, 23.69], [-7.27, 5.75, 24.95], [-9.06, 6.48, 26.32], [-7.27, 9.29, 26.76], [-5.42, 7.13, 6.51], [-5.42, 3.86, 6.87], [-7.23, 4.74, 8.12], [-5.42, 5.67, 9.34], [-3.61, 8.32, 9.87], [-7.22, 5.43, 11.99], [-5.42, 8.06, 12.5], [-5.42, 3.15, 13.72], [-7.22, 4.08, 14.95], [-5.42, 6.71, 15.45], [-5.42, 3.86, 17.62], [-3.61, 6.49, 18.12], [-5.42, 7.42, 19.35], [-5.42, 2.5, 20.57], [-7.22, 5.14, 21.08], [-5.43, 8.1, 23.21], [-5.41, 4.98, 23.67], [-3.63, 5.82, 25.07], [-5.57, 6.64, 26.28], [-5.51, 3.29, 26.26], [-0.0, 1.29, 6.51], [-10.83, 9.7, 6.87], [-0.01, 4.74, 8.12], [-10.83, 11.51, 9.34], [-10.83, 8.32, 9.87], [0.0, 5.43, 11.99], [0.0, 2.22, 12.5], [-10.83, 8.99, 13.72], [0.0, 4.08, 14.95], [0.0, 0.87, 15.45], [-10.83, 9.7, 17.62], [-10.83, 6.49, 18.12], [0.0, 1.58, 19.35], [-10.83, 8.34, 20.57], [0.0, 5.14, 21.08], [-0.04, 2.18, 23.19], [-10.85, 10.66, 23.66], [-10.85, 5.62, 25.01], [0.02, 0.52, 26.37], [-10.88, 8.91, 26.21], [-1.81, 7.13, 6.51], [-1.81, 3.86, 6.87], [-3.62, 4.74, 8.12], [-1.81, 5.67, 9.34], [-1.81, 2.48, 9.87], [-3.61, 5.43, 11.99], [-3.61, 2.22, 12.5], [-1.81, 3.15, 13.72], [-3.61, 4.08, 14.95], [-1.81, 6.71, 15.45], [-1.81, 3.86, 17.62], [0.0, 6.49, 18.12], [-1.81, 7.42, 19.35], [-1.81, 2.5, 20.57], [-3.61, 5.14, 21.08], [-3.6, 2.28, 23.24], [-1.83, 4.99, 23.74], [0.04, 5.74, 24.99], [-1.67, 6.78, 26.26], [-1.67, 3.59, 26.72], [-11.06, 6.88, 41.55], [-0.65, 1.18, 41.02], [-0.88, 5.24, 40.34], [1.44, 5.15, 39.79], [-0.0, 1.75, 38.88], [-10.31, 7.52, 38.25], [-12.31, 5.76, 37.58], [-0.2, 5.83, 36.93], [-11.02, 6.9, 36.09], [-0.72, 1.13, 35.46], [-0.9, 5.22, 34.76], [1.44, 5.15, 34.12], [0.0, 1.74, 33.28], [-10.27, 7.49, 32.57], [-12.27, 5.84, 31.89], [-0.18, 5.82, 31.34], [-11.21, 6.9, 30.09], [-0.95, 1.29, 29.77], [-0.54, 5.04, 29.24], [1.58, 5.41, 28.5], [-8.89, 4.54, 41.55], [-9.32, 10.53, 41.02], [-11.35, 8.74, 40.34], [-9.03, 8.65, 39.79], [-10.47, 5.26, 38.88], [-8.14, 5.19, 38.25], [-8.34, 9.26, 37.58], [-10.67, 9.34, 36.93], [-8.85, 4.56, 36.09], [-9.38, 10.47, 35.46], [-11.37, 8.72, 34.76], [-9.03, 8.65, 34.12], [-10.51, 5.24, 33.24], [-8.23, 5.22, 32.63], [-8.31, 9.18, 31.87], [-10.6, 9.4, 31.36], [-8.82, 4.47, 30.34], [-9.29, 10.49, 29.78], [-11.4, 9.06, 29.22], [-9.28, 8.34, 29.17], [-4.92, 8.05, 41.55], [-7.15, 8.19, 41.02], [-9.18, 6.4, 40.34], [-6.87, 6.32, 39.79], [-6.5, 8.76, 38.88], [-5.97, 2.85, 38.25], [-6.17, 6.93, 37.58], [-8.5, 7.0, 36.93], [-4.88, 8.07, 36.09], [-7.22, 8.14, 35.46], [-9.2, 6.39, 34.76], [-6.86, 6.32, 34.12], [-6.54, 8.8, 33.31], [-5.98, 2.85, 32.7], [-6.24, 7.01, 32.03], [-8.52, 6.9, 31.17], [-4.95, 8.27, 30.58], [-7.08, 7.96, 29.76], [-8.73, 6.2, 28.82], [-6.46, 6.23, 28.34], [-2.76, 5.71, 41.55], [-4.99, 5.85, 41.02], [-7.02, 4.07, 40.34], [-4.7, 3.98, 39.79], [-4.34, 6.43, 38.88], [-2.0, 6.35, 38.25], [-4.0, 4.59, 37.58], [-6.34, 4.66, 36.93], [-2.71, 5.73, 36.09], [-5.05, 5.8, 35.46], [-7.03, 4.05, 34.76], [-4.7, 3.98, 34.12], [-4.35, 6.4, 33.24], [-2.03, 6.34, 32.61], [-3.91, 4.59, 31.87], [-6.3, 4.76, 31.44], [-2.69, 5.59, 30.08], [-5.05, 6.07, 30.05], [-6.89, 4.21, 29.23], [-4.62, 4.13, 29.15], [-0.59, 3.38, 41.55], [-2.82, 3.52, 41.02], [-3.05, 7.57, 40.34], [-2.53, 1.64, 39.79], [-2.17, 4.09, 38.88], [0.16, 4.02, 38.25], [-1.84, 2.25, 37.58], [-4.17, 2.33, 36.93], [-0.55, 3.4, 36.09], [-2.88, 3.47, 35.46], [-3.06, 7.55, 34.76], [-2.53, 1.64, 34.12], [-2.18, 4.09, 33.28], [0.17, 3.99, 32.69], [-1.89, 2.21, 31.99], [-4.17, 2.32, 31.34], [-0.53, 3.33, 30.59], [-2.72, 3.21, 29.77], [-3.2, 7.72, 29.3], [-1.19, 7.04, 28.52]], "largest_force_eV_per_A": 0.051}, "run_times": ["structure search with the learned potential PET-MAD and D3 (180 atoms): 324 s on 16 vCPUs (AMD EPYC).", "r²SCAN+rVV10 potentials and edges of a bulk crystal in our DFT code (5 atoms): 10 s on 16 vCPUs (Intel Xeon).", "HSE06 band edges of a bulk crystal in our DFT code (5 atoms): 16 s on 16 vCPUs (Intel Xeon).", "r²SCAN+rVV10 relaxation of a slab in our DFT code, 3 runs (80 to 180 atoms): 93 to 1,279 s each on 16 vCPUs (AMD EPYC).", "r²SCAN+rVV10 single point of a slab in our DFT code, 3 runs (80 to 180 atoms): 65 to 409 s each on 16 vCPUs (AMD EPYC)."]}